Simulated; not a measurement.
{"material": "P2₁/c Co₂Al₉(001) on P2₁3 FeSi(100)", "family": "metals on semiconductors and insulators", "design": {"substrate": "FeSi", "film": "Co2Al9", "fit": 1}, "method": "One abrupt interface between two stoichiometric slabs in vacuum, at 0 K, with the film strained to the substrate. Indices are on the axes of each space group's standard setting. Each crystal was relaxed beforehand in r²SCAN+rVV10 in VASP. The learned potential PET-MAD ranked its faces and endings, and with D3 chose the arrangement, and but for magnetic metals and some other magnets set the film's thinning and inner displacements and each slab's far face, which DFT holds as they are. r²SCAN+rVV10 in our DFT code (PAW, 480 eV, dipole correction) relaxed up to 6 Å on each side of the interface, and the same atoms of each slab alone, for up to three pairs of endings. The values are those of the pair with the highest work of separation less the cost of its two cuts, which is the potential's less what the bare slabs gain in DFT. Band edges are those of the unstrained bulk crystals in HSE06, plus any spin–orbit shift from r²SCAN in VASP, lined up by the atoms' potentials in each slab's middle, and followed to the interface along any field there.", "check_against_measurements": {"summary": "The barriers were compared with published measurements on 249 pairs, whatever face was measured and with a pair's two barriers related by its measured gap, and were 0.45 eV off for electrons and 0.53 for holes (root mean square), with the largest misses on wide gaps. Their differences between two substrates under one metal beat predicting none, though for electrons only narrowly without the gaps of over 5 eV, but those between two metals on one substrate didn't: they were 0.44 eV off against 0.38, though 70% of those measured at 0.2 eV or more had the right sign. The works were compared with those of 62 pairs, mostly from liquid drops on ceramics or glass and then raised by 28% (the median by which the solid metals' calculated surface energies exceed their liquids' measured surface tensions), and were 0.76 J/m² too high on average, most of all on nitrides, SiC and diamond, and their differences were worse than predicting none (1.04 against 0.54 J/m²). The dipole is unchecked. Where two metals' barriers were calculated to differ by 0.65 eV or more, the measured difference was typically a third of that, so a ranking of metals is the calculation's, and may not hold in real contacts. The 25 electron barriers that were calculated at 0.6 eV or less, with 1.5 eV or more for holes, were 0.5 eV too low on average. About a fifth of the library was added after this comparison: most of its magnets, ordered alloys and semimetals, every crystal of over 24 atoms, and those with Pr, Nd or a noble gas. Eleven electron barriers with those metals, seven of them Cr's, were then 0.77 eV off, or 0.43 without Cr on BN, which was 2.2 eV too low. Three more were stopped unfinished.", "properties": {"electron barrier": {"bar": "missed, with an error in a change of substrate of 0.63 eV, against a bar of 0.40 and 1.31 for predicting no change", "least_change_taken_as_resolved": "0.65 eV"}, "hole barrier": {"bar": "missed, with an error in a change of substrate of 0.80 eV, against a bar of 0.40 and 1.71 for predicting no change", "least_change_taken_as_resolved": "0.8 eV"}}, "failed": {"a barrier's change between two metals on one substrate": "an error of 0.44 eV, against a bar of 0.40 and 0.38 for predicting no change", "work of separation": "an error in a change of 1.04 J/m², against a bar of 0.45 and 0.54 for predicting no change"}}, "known_limit": "Against measurements of liquid metals on crystals with a gap, this method's works of separation did worse than predicting no change. They are those of ideal, clean faces, and can be many times the measured ones, above all on diamond, SiC and nitrides.", "warnings": ["FeSi is taken to have no magnetic order, and so has no spin here, whether or not r²SCAN would give it a moment.", "Nothing tests how far the two crystals would react in time, or whether this interface could be grown. Other faces, endings or oxygen contents can give very different values."], "caution": "Some of these results are doubtful; see the notes after them.", "substrate": {"formula": "FeSi", "space_group": "P2_13", "lattice_lengths_A": [4.399, 4.399, 4.399], "face": "(100)", "cells_in_the_ending": 1, "outer_planes_before_relaxing": "FeSi, FeSi at 0.9 Å, FeSi at 2.2 Å", "on_the_relaxed_bare_face": "each element's outermost atom lies at a depth of 0.0 Å for Si and 0.0 Å for Fe", "hse06_gap_eV": 1.46, "r2scan_rvv10_gap_without_spin_orbit_coupling_eV": 0.33, "spin_orbit_coupling_included": false, "bare_ionisation_energy_eV": 5.31, "bare_electron_affinity_eV": 3.85}, "film": {"formula": "Co2Al9", "space_group": "P2_1/c", "lattice_lengths_A": [6.127, 6.216, 8.448], "face": "(001)", "cells_in_the_ending": 1, "outer_planes_before_relaxing": "Co, Al₂ at 0.5 Å, Al₂ at 0.9 Å, Co at 1.4 Å", "on_the_relaxed_bare_face": "each element's outermost atom lies at a depth of 0.0 Å for Co and 0.1 Å for Al", "note": "The lattice lengths are the unstrained crystal's, and the bare levels the strained film's.", "bare_work_function_eV": 4.41}, "fit": "1 cell of Co₂Al₉(001) on 2 of FeSi(100), with [100] along [011], in 38.7 Å² and 121 atoms; the film is strained by +1.5% and +0.1% in the plane and −0.2% along its normal", "values": {"electron_barrier_eV": 0.8, "hole_barrier_eV": 0.66, "work_of_separation_J_per_m2": 3.93, "shortest_distance_across_A": 2.19, "interface_dipole_eV": -0.24}, "standard_errors": {}, "definitions": {"electron_barrier_eV": "The substrate's conduction edge less the Fermi level.", "hole_barrier_eV": "The Fermi level less the substrate's valence edge.", "work_of_separation_J_per_m2": "The energy to part the interface into two relaxed slabs, with the film still strained.", "shortest_distance_across_A": "The shortest distance between an atom of the substrate and one of the film.", "interface_dipole_eV": "How far joining raises the film's levels against the substrate's, from where a common vacuum level puts them."}, "search": ["the learned potential PET-MAD, with D3's dispersion, relaxed 128 placings of 2 pairs of endings, and has a work of separation of 4.27 J/m² for this one", "FeSi ends, before relaxing and in one cell of its face, in FeSi, FeSi at 0.9 Å, FeSi at 2.2 Å", "Co₂Al₉ ends, before relaxing and in one cell of its face, in Co, Al₂ at 0.5 Å, Al₂ at 0.9 Å, Co at 1.4 Å"], "other_endings": ["in the same DFT with Co₂Al₉ ending in Al, Al₃ at 0.4 Å, Al at 0.7 Å, Co at 1.8 Å, which ranks 0.40 J/m² behind: electron barrier 0.77 eV, hole barrier 0.69 eV, dipole −0.50 eV and work of separation 3.55 J/m², with a bare work function of 4.13 eV for Co₂Al₉ and Al–Fe nearest across (its joined cell's furthest atom, of Al, moved 0.41 Å; less sure, for states deep in a bare slab's gap)"], "bonding": "shortest distance across 2.19 Å (Co–Si, the film's atom first); contacts within 1.17 times their covalent radii and 0.7 Å of both atoms' shortest: Co–Si 5.2 per nm² at 2.19–2.48 Å, Al–Fe 18.1 per nm² at 2.29–2.91 Å, Al–Si 10.3 per nm² at 2.39–2.57 Å, Co–Fe 5.2 per nm² at 2.72–2.82 Å", "structure": {"cell_A": [[4.399, 4.399, 0.0], [-4.399, 4.399, 0.0], [0.0, 0.0, 50.4]], "symbols": "Fe Si Si Fe Fe Si Si Fe Fe Si Si Fe Fe Si Si Fe Fe Si Si Fe Fe Si Si Fe Fe Si Si Fe Fe Si Si Fe Fe Si Si Fe Fe Si Si Fe Fe Si Si Fe Fe Si Si Fe Fe Si Si Fe Fe Si Si Fe Fe Si Si Fe Fe Si Si Fe Fe Si Si Fe Fe Si Si Fe Fe Si Si Fe Fe Si Si Fe Fe Si Si Fe Fe Si Si Fe Al Al Al Al Al Co Al Al Al Al Co Al Al Al Al Al Co Al Al Al Al Co Al Al Al Al Al Co Al Al Al Al Co", "substrate_atoms": 88, "positions_from_the_learned_potential_A": [[1.69, 2.61, 7.68], [-0.51, 6.18, 7.65], [-2.6, 4.8, 8.32], [3.94, 3.94, 8.53], [0.48, 1.69, 9.76], [-1.79, 7.0, 9.79], [0.4, 3.99, 10.62], [-1.71, 4.89, 10.71], [1.71, 2.69, 11.91], [-0.41, 6.2, 12.01], [-2.6, 4.8, 12.8], [3.9, 3.9, 12.9], [0.5, 1.7, 14.11], [-1.8, 7.0, 14.2], [0.4, 4.0, 15.0], [-1.7, 4.9, 15.1], [1.7, 2.7, 16.3], [-0.4, 6.2, 16.4], [-2.6, 4.8, 17.2], [3.9, 3.9, 17.3], [0.5, 1.7, 18.5], [-1.8, 7.0, 18.6], [0.4, 4.0, 19.4], [-1.7, 4.9, 19.5], [1.7, 2.7, 20.7], [-0.4, 6.2, 20.8], [-2.6, 4.8, 21.6], [3.9, 3.9, 21.7], [0.5, 1.7, 22.9], [-1.8, 7.0, 23.0], [0.4, 4.0, 23.8], [-1.7, 4.9, 23.9], [1.7, 2.7, 25.1], [-0.4, 6.2, 25.2], [-2.61, 4.8, 25.99], [3.9, 3.9, 26.08], [0.5, 1.7, 27.29], [2.6, 2.61, 27.38], [0.39, 3.98, 28.19], [-1.72, 4.91, 28.23], [1.72, 2.65, 29.47], [-0.37, 6.19, 29.61], [-2.83, 4.92, 30.27], [-0.45, 8.28, 30.59], [1.69, 7.01, 7.68], [-0.51, 1.78, 7.65], [1.8, 4.8, 8.32], [-0.46, 3.94, 8.53], [0.48, 6.09, 9.76], [-1.79, 2.6, 9.79], [0.4, 8.39, 10.62], [2.69, 4.89, 10.71], [1.71, 7.09, 11.91], [-0.41, 1.8, 12.01], [1.8, 4.8, 12.8], [-0.5, 3.9, 12.9], [0.5, 6.1, 14.11], [-1.8, 2.6, 14.2], [0.4, 8.4, 15.0], [2.7, 4.9, 15.1], [1.7, 7.09, 16.3], [-0.4, 1.8, 16.4], [1.8, 4.8, 17.2], [-0.5, 3.9, 17.3], [0.5, 6.1, 18.5], [-1.8, 2.6, 18.6], [0.4, 8.4, 19.4], [2.7, 4.9, 19.5], [1.7, 7.09, 20.7], [-0.4, 1.8, 20.8], [1.8, 4.8, 21.6], [-0.5, 3.9, 21.7], [0.5, 6.1, 22.9], [-1.8, 2.6, 23.0], [0.4, 8.4, 23.8], [2.7, 4.9, 23.9], [1.7, 7.09, 25.1], [-0.4, 1.8, 25.2], [1.8, 4.8, 26.0], [-0.5, 3.9, 26.08], [0.5, 6.1, 27.29], [-1.79, 2.6, 27.39], [0.4, 8.37, 28.19], [2.72, 4.9, 28.27], [-2.68, 2.69, 29.5], [-0.45, 1.82, 29.7], [1.76, 4.73, 30.29], [-0.61, 4.01, 30.37], [2.87, 5.63, 42.75], [1.27, 2.15, 42.66], [-0.58, 7.28, 42.71], [-2.27, 3.78, 42.61], [0.3, 4.75, 42.24], [0.28, 0.34, 41.4], [2.46, 3.9, 40.64], [-0.55, 2.54, 40.63], [-1.9, 5.55, 40.45], [1.02, 6.95, 40.45], [0.29, 4.7, 39.82], [-4.11, 4.67, 38.87], [1.2, 2.89, 38.46], [2.06, 5.48, 38.46], [-1.47, 3.66, 38.41], [-0.56, 6.24, 38.12], [-0.55, 1.81, 37.08], [3.18, 3.97, 36.48], [-2.75, 5.37, 36.57], [0.21, 3.98, 36.27], [1.66, 7.01, 36.16], [-0.58, 6.2, 35.68], [-0.56, 1.75, 34.69], [1.97, 2.66, 34.39], [0.12, 7.65, 33.76], [-1.71, 4.48, 34.29], [0.98, 5.23, 34.14], [0.9, 0.94, 32.88], [2.96, 5.03, 32.45], [0.37, 3.24, 32.29], [-1.58, 6.36, 31.88], [-2.31, 3.28, 31.96], [0.71, 5.85, 31.84]], "relaxed_positions_A": [[1.69, 2.61, 7.68], [-0.51, 6.18, 7.65], [-2.6, 4.8, 8.32], [3.94, 3.94, 8.53], [0.48, 1.69, 9.76], [-1.79, 7.0, 9.79], [0.4, 3.99, 10.62], [-1.71, 4.89, 10.71], [1.71, 2.69, 11.91], [-0.41, 6.2, 12.01], [-2.6, 4.8, 12.8], [3.9, 3.9, 12.9], [0.5, 1.7, 14.11], [-1.8, 7.0, 14.2], [0.4, 4.0, 15.0], [-1.7, 4.9, 15.1], [1.7, 2.7, 16.3], [-0.4, 6.2, 16.4], [-2.6, 4.8, 17.2], [3.9, 3.9, 17.3], [0.5, 1.7, 18.5], [-1.8, 7.0, 18.6], [0.4, 4.0, 19.4], [-1.7, 4.9, 19.5], [1.7, 2.7, 20.7], [-0.4, 6.2, 20.8], [-2.6, 4.8, 21.6], [3.9, 3.9, 21.7], [0.5, 1.7, 22.9], [-1.8, 7.0, 23.0], [0.4, 4.0, 23.8], [-1.7, 4.9, 23.9], [1.7, 2.7, 25.1], [-0.4, 6.2, 25.2], [-2.6, 4.8, 26.0], [3.9, 3.9, 26.09], [0.49, 1.7, 27.3], [2.6, 2.61, 27.38], [0.39, 3.98, 28.21], [-1.72, 4.9, 28.22], [1.72, 2.64, 29.48], [-0.38, 6.16, 29.63], [-2.82, 4.91, 30.24], [-0.46, 8.28, 30.62], [1.69, 7.01, 7.68], [-0.51, 1.78, 7.65], [1.8, 4.8, 8.32], [-0.46, 3.94, 8.53], [0.48, 6.09, 9.76], [-1.79, 2.6, 9.79], [0.4, 8.39, 10.62], [2.69, 4.89, 10.71], [1.71, 7.09, 11.91], [-0.41, 1.8, 12.01], [1.8, 4.8, 12.8], [-0.5, 3.9, 12.9], [0.5, 6.1, 14.11], [-1.8, 2.6, 14.2], [0.4, 8.4, 15.0], [2.7, 4.9, 15.1], [1.7, 7.09, 16.3], [-0.4, 1.8, 16.4], [1.8, 4.8, 17.2], [-0.5, 3.9, 17.3], [0.5, 6.1, 18.5], [-1.8, 2.6, 18.6], [0.4, 8.4, 19.4], [2.7, 4.9, 19.5], [1.7, 7.09, 20.7], [-0.4, 1.8, 20.8], [1.8, 4.8, 21.6], [-0.5, 3.9, 21.7], [0.5, 6.1, 22.9], [-1.8, 2.6, 23.0], [0.4, 8.4, 23.8], [2.7, 4.9, 23.9], [1.7, 7.09, 25.1], [-0.4, 1.8, 25.2], [1.8, 4.8, 26.0], [-0.49, 3.9, 26.08], [0.5, 6.09, 27.3], [-1.79, 2.6, 27.4], [0.41, 8.37, 28.19], [2.72, 4.9, 28.3], [-2.7, 2.67, 29.5], [-0.44, 1.82, 29.71], [1.75, 4.71, 30.32], [-0.62, 3.99, 30.39], [2.85, 5.66, 42.83], [1.25, 2.18, 42.74], [-0.6, 7.31, 42.79], [-2.29, 3.81, 42.69], [0.28, 4.78, 42.32], [0.26, 0.38, 41.48], [2.44, 3.93, 40.72], [-0.57, 2.57, 40.7], [-1.92, 5.58, 40.53], [1.0, 6.98, 40.53], [0.27, 4.74, 39.9], [-4.13, 4.7, 38.95], [1.18, 2.92, 38.54], [2.04, 5.51, 38.54], [-1.49, 3.69, 38.49], [-0.58, 6.28, 38.2], [-0.57, 1.84, 37.16], [3.14, 4.01, 36.53], [-2.77, 5.41, 36.62], [0.21, 4.02, 36.34], [1.64, 7.05, 36.22], [-0.59, 6.25, 35.73], [-0.55, 1.79, 34.75], [1.95, 2.68, 34.42], [0.11, 7.66, 33.75], [-1.74, 4.5, 34.35], [0.96, 5.24, 34.17], [0.89, 0.96, 32.93], [2.97, 5.12, 32.45], [0.33, 3.26, 32.35], [-1.6, 6.36, 31.89], [-2.34, 3.34, 31.98], [0.7, 5.88, 31.85]], "largest_force_eV_per_A": 0.027}, "notes_on_the_results": {"warnings": ["Alone, the slab of FeSi has states deep in its gap, as a face that isn't fully reconstructed does. Its bare levels, the dipole and the work may therefore be far from a real surface's, and so may the line-up where the crystals hardly bond."]}, "run_times": ["structure search with the learned potential PET-MAD and D3 (121 atoms): 444 s on 16 vCPUs (AMD EPYC).", "r²SCAN+rVV10 potentials and edges of a bulk crystal in our DFT code (8 atoms): 6 s on 16 vCPUs (AMD EPYC).", "HSE06 band edges of a bulk crystal in our DFT code (8 atoms): 10 s on 16 vCPUs (AMD EPYC).", "r²SCAN+rVV10 relaxation of a slab in our DFT code, 5 runs (33 to 121 atoms): 78 to 946 s each on 16 vCPUs (Intel Xeon).", "r²SCAN+rVV10 single point of a slab in our DFT code, 5 runs (33 to 121 atoms): 35 to 459 s each on 16 vCPUs (Intel Xeon)."]}